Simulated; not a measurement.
{"formula": "AgIrF5", "space_group": "C2/c", "property": "orbital make-up of the electronic states", "method": {"name": "r²SCAN, with Löwdin's projections of the states", "program": "our DFT code", "known_error": "In our tests on 61 crystals, our DFT code and VASP agreed within 0.05 eV on a centre and 1 point on a share nine times in ten, but another choice of orbitals often changes a share by 10 to 60% of itself, and typically moves a centre by 0.1 eV, or by 0.3 for an early metal's d and 0.7 for a metal's p."}, "notes": ["Our DFT code projects the states on free atoms' orbitals, made orthogonal by Löwdin's method, and our own script averages over energy, so counts and shares are approximate.", "A shell's centre is the mean energy of the middle 80% of its filled states, over all its element's atoms, and its marks are the means around their 10% and 90% points. Its count includes its share of the bonds, so a formally empty shell has one too.", "What a shell has below the lowest energy that is counted, as in the 2s bands of N, O and F, is left out, so its count can be short.", "Energies are from the valence-band top, and states are counted down to −12 eV. A shell may have gaps between its marks, so its centre is a mean and needn't be a level. Weight in a distant band can pull a mark far out, and the centre too.", "The shares of the highest filled and the lowest empty state are means over any states that are degenerate with them. Those within 0.3 eV can differ, since a flatter band nearby can outweigh that state.", "The rest of the states lies in shells that aren't named, such as most elements' outer s, or in no orbital, as between the atoms. Most metals' empty p shells aren't projected on, so their neighbours' counts and shares take in part of that weight.", "These states are calculated without spin–orbit coupling, which would split Ir 5d.", "The remaining notes are on the crystal's structure and ground state.", "The magnetic orders were compared without spin–orbit coupling, which is strong on Ir, and can change which is lowest.", "r²SCAN can choose the wrong magnetic order, or give one to a crystal that really has none."], "caution": "The crystal's structure or ground state is in some doubt; see the notes after the results.", "values": {"filled_shells": {"Ag 4d": {"electrons_per_atom": 9.9, "centre_eV": -1.24, "lower_mark_eV": -2.5, "upper_mark_eV": -0.5}, "Ir 5d": {"electrons_per_atom": 6.5, "centre_eV": -3.43, "lower_mark_eV": -7.5, "upper_mark_eV": -0.4}, "F 2p": {"electrons_per_atom": 5.5, "centre_eV": -5.02, "lower_mark_eV": -7.2, "upper_mark_eV": -2.6}}, "shares_within_0.3_eV_of_the_valence_band_top_percent": {"Ir 5d": 36, "Ag 4d": 35, "F 2p": 28, "the rest": 1}, "shares_within_0.3_eV_of_the_conduction_band_bottom_percent": {"Ir 5d": 65, "F 2p": 30, "Ag 4d": 4, "the rest": 2}, "shares_of_the_highest_filled_state_percent": {"Ir 5d": 42, "F 2p": 31, "Ag 4d": 26, "the rest": 2}, "shares_of_the_lowest_empty_state_percent": {"Ir 5d": 66, "F 2p": 28, "Ag 4d": 3, "the rest": 3}}, "structure": {"cell": {"a": 7.82, "b": 7.97, "c": 7.37, "beta": 115.85}, "sites": [["Ag", "4a", 0, 0, 0], ["Ir", "4b", 0, 0.5, 0], ["F", "4e", 0, 0.4004, 0.25], ["F", "8f", 0.0612, 0.2764, 0.9536], ["F", "8f", 0.2319, 0.0502, 0.358]], "relaxed_in": "r²SCAN", "starting_structure": "a guess, made by putting other elements into another crystal's structure, and relaxing or resizing it with learned potentials"}, "ground_state": {"method": "r²SCAN", "program": "our DFT code", "energy_above_hull_meV_per_atom": 14, "magnetic_order": "antiferromagnetic", "kind_of_order_is_decided_in_this_method": false}, "notes_on_the_results": {"notes": ["The remaining notes are on the crystal's structure and ground state.", "The crystal lies 14 meV per atom above another structure of this formula, one built by analogy with a form of AgGeF₅, in space group C2/c too but with its atoms arranged differently.", "The magnetic order is undecided, since the lowest states are too close to rank with confidence.", "The gap depends on the order: in r²SCAN and on the same k-points, another state, with a net moment of 1.0 μB per formula unit, has a gap that is 0.15 eV narrower.", "Without a U, the gap in r²SCAN of a compound with moments on an open d shell can be several times too narrow."]}, "run_times": {"this_property": ["Our DFT code, r²SCAN single point with density of states (28 atoms, 90 k-points, 594-point k-mesh for the density of states, spin-polarised): 3.0 min on 16 vCPUs (AMD EPYC)."]}}